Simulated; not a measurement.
{"material": "Pnnm CuSe₂(010) on P6₃mc ZnO(11-20)", "family": "metals on semiconductors and insulators", "design": {"substrate": "ZnO", "film": "CuSe2", "fit": 1}, "method": "One abrupt interface between two stoichiometric slabs in vacuum, at 0 K, with the film strained to the substrate. Indices are on the axes of each space group's standard setting. Each crystal was relaxed beforehand in r²SCAN+rVV10 in VASP. The learned potential PET-MAD ranked its faces and endings, and with D3 chose the arrangement, and but for magnetic metals and some other magnets set the film's thinning and inner displacements and each slab's far face, which DFT holds as they are. r²SCAN+rVV10 in our DFT code (PAW, 480 eV, dipole correction) relaxed up to 6 Å on each side of the interface, and the same atoms of each slab alone, for up to three pairs of endings. The values are those of the pair with the highest work of separation less the cost of its two cuts, which is the potential's less what the bare slabs gain in DFT. Band edges are those of the unstrained bulk crystals in HSE06, plus any spin–orbit shift from r²SCAN in VASP, lined up by the atoms' potentials in each slab's middle, and followed to the interface along any field there.", "check_against_measurements": {"summary": "The barriers were compared with published measurements on 249 pairs, whatever face was measured and with a pair's two barriers related by its measured gap, and were 0.45 eV off for electrons and 0.53 for holes (root mean square), with the largest misses on wide gaps. Their differences between two substrates under one metal beat predicting none, though for electrons only narrowly without the gaps of over 5 eV, but those between two metals on one substrate didn't: they were 0.44 eV off against 0.38, though 70% of those measured at 0.2 eV or more had the right sign. The works were compared with those of 62 pairs, mostly from liquid drops on ceramics or glass and then raised by 28% (the median by which the solid metals' calculated surface energies exceed their liquids' measured surface tensions), and were 0.76 J/m² too high on average, most of all on nitrides, SiC and diamond, and their differences were worse than predicting none (1.04 against 0.54 J/m²). The dipole is unchecked. Where two metals' barriers were calculated to differ by 0.65 eV or more, the measured difference was typically a third of that, so a ranking of metals is the calculation's, and may not hold in real contacts. The 25 electron barriers that were calculated at 0.6 eV or less, with 1.5 eV or more for holes, were 0.5 eV too low on average. About a fifth of the library was added after this comparison: most of its magnets, ordered alloys and semimetals, every crystal of over 24 atoms, and those with Pr, Nd or a noble gas. Eleven electron barriers with those metals, seven of them Cr's, were then 0.77 eV off, or 0.43 without Cr on BN, which was 2.2 eV too low. Three more were stopped unfinished.", "properties": {"electron barrier": {"bar": "missed, with an error in a change of substrate of 0.63 eV, against a bar of 0.40 and 1.31 for predicting no change", "least_change_taken_as_resolved": "0.65 eV"}, "hole barrier": {"bar": "missed, with an error in a change of substrate of 0.80 eV, against a bar of 0.40 and 1.71 for predicting no change", "least_change_taken_as_resolved": "0.8 eV"}}, "failed": {"a barrier's change between two metals on one substrate": "an error of 0.44 eV, against a bar of 0.40 and 0.38 for predicting no change", "work of separation": "an error in a change of 1.04 J/m², against a bar of 0.45 and 0.54 for predicting no change"}}, "known_limit": "Against measurements of liquid metals on crystals with a gap, this method's works of separation did worse than predicting no change. They are those of ideal, clean faces, and can be many times the measured ones, above all on diamond, SiC and nitrides.", "warnings": ["Nothing tests how far the two crystals would react in time, or whether this interface could be grown. Other faces, endings or oxygen contents can give very different values."], "substrate": {"formula": "ZnO", "space_group": "P6_3mc", "lattice_lengths_A": [3.232, 3.232, 5.202], "face": "(11-20)", "cells_in_the_ending": 1, "outer_planes_before_relaxing": "Zn₂O₂, Zn₂O₂ at 1.6 Å", "on_the_relaxed_bare_face": "each element's outermost atom lies at a depth of 0.0 Å for O and 0.2 Å for Zn", "hse06_gap_eV": 2.52, "r2scan_rvv10_gap_without_spin_orbit_coupling_eV": 1.19, "spin_orbit_coupling_included": true, "bare_ionisation_energy_eV": 7.15, "bare_electron_affinity_eV": 4.62}, "film": {"formula": "CuSe2", "space_group": "Pnnm", "lattice_lengths_A": [5.006, 6.195, 3.737], "face": "(010)", "cells_in_the_ending": 1, "outer_planes_before_relaxing": "Se, Cu at 0.7 Å, Se at 1.4 Å", "on_the_relaxed_bare_face": "each element's outermost atom lies at a depth of 0.0 Å for Se and 0.9 Å for Cu", "note": "The lattice lengths are the unstrained crystal's, and the bare levels the strained film's.", "bare_work_function_eV": 5.26}, "fit": "3 cells of CuSe₂(010) on 2 of ZnO(11-20), with [100] along [0001], in 58.2 Å² and 148 atoms; the film is strained by +3.9% and −0.1% in the plane and −2.2% along its normal", "values": {"electron_barrier_eV": 1.1, "hole_barrier_eV": 1.42, "work_of_separation_J_per_m2": 0.54, "shortest_distance_across_A": 2.56, "interface_dipole_eV": -0.47}, "standard_errors": {}, "definitions": {"electron_barrier_eV": "The substrate's conduction edge less the Fermi level.", "hole_barrier_eV": "The Fermi level less the substrate's valence edge.", "work_of_separation_J_per_m2": "The energy to part the interface into two relaxed slabs, with the film still strained.", "shortest_distance_across_A": "The shortest distance between an atom of the substrate and one of the film.", "interface_dipole_eV": "How far joining raises the film's levels against the substrate's, from where a common vacuum level puts them."}, "search": ["the learned potential PET-MAD, with D3's dispersion, relaxed 32 placings, and has a work of separation of 0.53 J/m² for this one", "ZnO ends, before relaxing and in one cell of its face, in Zn₂O₂, Zn₂O₂ at 1.6 Å", "CuSe₂ ends, before relaxing and in one cell of its face, in Se, Cu at 0.7 Å, Se at 1.4 Å"], "other_endings": [], "bonding": "shortest distance across 2.56 Å (Se–Zn, the film's atom first); contacts within 1.17 times their covalent radii and 0.7 Å of both atoms' shortest: Se–Zn 5.2 per nm² at 2.56–2.65 Å", "structure": {"cell_A": [[5.202, 0.0, 0.0], [0.0, 11.196, 0.0], [0.0, 0.0, 48.0]], "symbols": "Zn Zn O O Zn Zn O O Zn Zn O O Zn Zn O O Zn Zn O O Zn Zn O O Zn Zn O O Zn Zn O O Zn Zn O O Zn Zn O O Zn Zn O O Zn Zn O O Zn Zn O O Zn Zn O O Zn Zn O O Zn Zn O O Zn Zn O O Zn Zn O O Zn Zn O O Zn Zn O O Zn Zn O O Zn Zn O O Zn Zn O O Zn Zn O O Zn Zn O O Zn Zn O O Zn Zn O O Zn Zn O O Se Cu Se Se Cu Se Se Cu Se Se Cu Se Se Cu Se Se Cu Se Se Cu Se Se Cu Se Se Cu Se Se Cu Se Se Cu Se Se Cu Se", "substrate_atoms": 112, "positions_from_the_learned_potential_A": [[5.06, 0.71, 7.44], [2.47, 4.9, 7.44], [3.24, 0.98, 7.19], [0.64, 4.63, 7.2], [5.2, 3.69, 8.76], [2.6, 1.91, 8.76], [3.23, 3.76, 8.81], [0.63, 1.84, 8.82], [5.19, 0.92, 10.45], [2.59, 4.68, 10.45], [3.22, 0.95, 10.41], [0.62, 4.65, 10.41], [0.0, 3.73, 12.03], [2.6, 1.87, 12.03], [3.23, 3.73, 12.03], [0.63, 1.87, 12.03], [0.0, 0.93, 13.65], [2.6, 4.66, 13.65], [3.23, 0.93, 13.65], [0.63, 4.66, 13.65], [0.0, 3.73, 15.27], [2.6, 1.87, 15.27], [3.23, 3.73, 15.27], [0.63, 1.87, 15.27], [0.0, 0.93, 16.88], [2.6, 4.66, 16.88], [3.23, 0.93, 16.88], [0.63, 4.66, 16.88], [0.0, 3.73, 18.5], [2.6, 1.87, 18.5], [3.23, 3.73, 18.5], [0.63, 1.87, 18.5], [0.0, 0.93, 20.11], [2.6, 4.66, 20.11], [3.23, 0.93, 20.11], [0.63, 4.66, 20.11], [0.0, 3.73, 21.73], [2.6, 1.87, 21.73], [3.23, 3.73, 21.73], [0.63, 1.87, 21.73], [0.0, 0.92, 23.33], [2.61, 4.65, 23.36], [3.23, 0.93, 23.34], [0.63, 4.66, 23.34], [0.01, 3.69, 24.95], [2.6, 1.85, 24.95], [3.24, 3.72, 24.97], [0.63, 1.83, 24.94], [0.0, 0.95, 26.61], [2.62, 4.68, 26.6], [3.23, 0.96, 26.6], [0.66, 4.68, 26.5], [5.18, 3.83, 28.16], [2.52, 2.11, 27.99], [3.27, 3.85, 28.24], [0.62, 2.05, 28.02], [5.06, 6.31, 7.44], [2.47, 10.49, 7.44], [3.24, 6.58, 7.19], [0.64, 10.23, 7.2], [5.2, 9.29, 8.76], [2.6, 7.51, 8.76], [3.23, 9.36, 8.81], [0.63, 7.44, 8.82], [5.19, 6.51, 10.45], [2.59, 10.28, 10.45], [3.22, 6.55, 10.41], [0.62, 10.25, 10.41], [0.0, 9.33, 12.03], [2.6, 7.46, 12.03], [3.23, 9.33, 12.03], [0.63, 7.46, 12.03], [0.0, 6.53, 13.65], [2.6, 10.26, 13.65], [3.23, 6.53, 13.65], [0.63, 10.26, 13.65], [0.0, 9.33, 15.27], [2.6, 7.46, 15.27], [3.23, 9.33, 15.27], [0.63, 7.46, 15.27], [0.0, 6.53, 16.88], [2.6, 10.26, 16.88], [3.23, 6.53, 16.88], [0.63, 10.26, 16.88], [0.0, 9.33, 18.5], [2.6, 7.46, 18.5], [3.23, 9.33, 18.5], [0.63, 7.46, 18.5], [0.0, 6.53, 20.11], [2.6, 10.26, 20.11], [3.23, 6.53, 20.11], [0.63, 10.26, 20.11], [0.0, 9.33, 21.73], [2.6, 7.46, 21.73], [3.23, 9.33, 21.73], [0.63, 7.46, 21.73], [0.01, 6.51, 23.33], [2.61, 10.26, 23.36], [3.23, 6.52, 23.32], [0.63, 10.26, 23.34], [0.01, 9.36, 24.99], [2.61, 7.5, 24.9], [3.23, 9.37, 25.0], [0.64, 7.51, 24.89], [0.01, 6.51, 26.48], [2.63, 10.3, 26.68], [3.26, 6.53, 26.49], [0.65, 10.28, 26.63], [5.2, 9.18, 28.12], [2.53, 7.6, 27.91], [3.31, 9.31, 28.22], [0.67, 7.4, 28.03], [4.13, 10.78, 40.81], [0.34, 1.45, 39.9], [2.1, 10.78, 39.56], [4.58, 1.45, 37.67], [2.93, 10.78, 37.06], [1.3, 1.45, 36.33], [3.92, 10.81, 34.74], [0.35, 1.47, 33.91], [2.02, 10.77, 33.4], [4.84, 1.45, 31.38], [3.26, 10.71, 31.27], [1.98, 1.34, 30.44], [4.13, 3.32, 40.81], [0.34, 5.18, 39.9], [2.1, 3.32, 39.56], [4.58, 5.18, 37.67], [2.93, 3.32, 37.06], [1.3, 5.18, 36.33], [3.88, 3.32, 34.67], [0.31, 5.19, 33.92], [1.96, 3.36, 33.32], [4.57, 5.24, 31.47], [3.06, 3.38, 31.07], [1.32, 4.98, 30.08], [4.13, 7.05, 40.81], [0.34, 8.91, 39.9], [2.1, 7.05, 39.56], [4.58, 8.92, 37.67], [2.93, 7.05, 37.06], [1.3, 8.91, 36.33], [3.89, 7.02, 34.66], [0.37, 8.91, 33.99], [1.98, 7.01, 33.3], [4.76, 8.86, 31.63], [2.66, 6.96, 30.97], [1.54, 9.1, 30.3]], "relaxed_positions_A": [[5.06, 0.71, 7.44], [2.47, 4.9, 7.44], [3.24, 0.98, 7.19], [0.64, 4.63, 7.2], [5.2, 3.69, 8.76], [2.6, 1.91, 8.76], [3.23, 3.76, 8.81], [0.63, 1.84, 8.82], [5.19, 0.92, 10.45], [2.59, 4.68, 10.45], [3.22, 0.95, 10.41], [0.62, 4.65, 10.41], [0.0, 3.73, 12.03], [2.6, 1.87, 12.03], [3.23, 3.73, 12.03], [0.63, 1.87, 12.03], [0.0, 0.93, 13.65], [2.6, 4.66, 13.65], [3.23, 0.93, 13.65], [0.63, 4.66, 13.65], [0.0, 3.73, 15.27], [2.6, 1.87, 15.27], [3.23, 3.73, 15.27], [0.63, 1.87, 15.27], [0.0, 0.93, 16.88], [2.6, 4.66, 16.88], [3.23, 0.93, 16.88], [0.63, 4.66, 16.88], [0.0, 3.73, 18.5], [2.6, 1.87, 18.5], [3.23, 3.73, 18.5], [0.63, 1.87, 18.5], [0.0, 0.93, 20.11], [2.6, 4.66, 20.11], [3.23, 0.93, 20.11], [0.63, 4.66, 20.11], [0.0, 3.73, 21.73], [2.6, 1.87, 21.73], [3.23, 3.73, 21.73], [0.63, 1.87, 21.73], [0.01, 0.92, 23.34], [2.61, 4.65, 23.36], [3.24, 0.92, 23.34], [0.64, 4.65, 23.34], [0.03, 3.69, 24.94], [2.62, 1.85, 24.94], [3.25, 3.71, 24.97], [0.65, 1.83, 24.95], [0.04, 0.94, 26.63], [2.65, 4.67, 26.6], [3.26, 0.95, 26.59], [0.68, 4.66, 26.52], [5.22, 3.78, 28.15], [2.6, 2.08, 28.01], [3.32, 3.85, 28.25], [0.68, 2.0, 28.1], [5.06, 6.31, 7.44], [2.47, 10.49, 7.44], [3.24, 6.58, 7.19], [0.64, 10.23, 7.2], [5.2, 9.29, 8.76], [2.6, 7.51, 8.76], [3.23, 9.36, 8.81], [0.63, 7.44, 8.82], [5.19, 6.51, 10.45], [2.59, 10.28, 10.45], [3.22, 6.55, 10.41], [0.62, 10.25, 10.41], [0.0, 9.33, 12.03], [2.6, 7.46, 12.03], [3.23, 9.33, 12.03], [0.63, 7.46, 12.03], [0.0, 6.53, 13.65], [2.6, 10.26, 13.65], [3.23, 6.53, 13.65], [0.63, 10.26, 13.65], [0.0, 9.33, 15.27], [2.6, 7.46, 15.27], [3.23, 9.33, 15.27], [0.63, 7.46, 15.27], [0.0, 6.53, 16.88], [2.6, 10.26, 16.88], [3.23, 6.53, 16.88], [0.63, 10.26, 16.88], [0.0, 9.33, 18.5], [2.6, 7.46, 18.5], [3.23, 9.33, 18.5], [0.63, 7.46, 18.5], [0.0, 6.53, 20.11], [2.6, 10.26, 20.11], [3.23, 6.53, 20.11], [0.63, 10.26, 20.11], [0.0, 9.33, 21.73], [2.6, 7.46, 21.73], [3.23, 9.33, 21.73], [0.63, 7.46, 21.73], [0.01, 6.51, 23.33], [2.61, 10.26, 23.36], [3.24, 6.52, 23.33], [0.64, 10.26, 23.35], [0.02, 9.35, 24.98], [2.62, 7.5, 24.9], [3.24, 9.36, 25.0], [0.65, 7.49, 24.9], [0.03, 6.49, 26.48], [2.64, 10.29, 26.66], [3.27, 6.52, 26.5], [0.66, 10.27, 26.63], [5.2, 9.18, 28.1], [2.54, 7.58, 27.91], [3.3, 9.3, 28.22], [0.67, 7.4, 28.03], [3.99, 10.81, 40.78], [0.21, 1.48, 39.87], [1.97, 10.81, 39.53], [4.45, 1.48, 37.64], [2.8, 10.81, 37.03], [1.16, 1.48, 36.29], [3.74, 10.85, 34.71], [0.17, 1.49, 33.92], [1.84, 10.78, 33.37], [4.56, 1.5, 31.36], [3.23, 10.66, 31.2], [2.16, 1.39, 30.43], [3.99, 3.35, 40.78], [0.21, 5.21, 39.87], [1.97, 3.34, 39.53], [4.45, 5.21, 37.64], [2.8, 3.35, 37.03], [1.16, 5.21, 36.29], [3.7, 3.34, 34.66], [0.24, 5.21, 33.92], [1.81, 3.38, 33.3], [4.62, 5.29, 31.47], [3.1, 3.49, 30.99], [1.39, 5.01, 30.06], [3.99, 7.08, 40.78], [0.21, 8.94, 39.87], [1.97, 7.08, 39.53], [4.45, 8.94, 37.64], [2.8, 7.08, 37.03], [1.16, 8.94, 36.29], [3.87, 7.05, 34.63], [0.27, 8.93, 33.99], [1.98, 7.04, 33.26], [4.75, 8.89, 31.62], [2.7, 7.02, 30.95], [1.54, 9.15, 30.25]], "largest_force_eV_per_A": 0.065}, "run_times": ["structure search with the learned potential PET-MAD and D3 (148 atoms): 273 s on 16 vCPUs (AMD EPYC).", "r²SCAN+rVV10 potentials and edges of a bulk crystal in our DFT code (4 atoms): 4 s on 16 vCPUs (AMD EPYC).", "HSE06 band edges of a bulk crystal in our DFT code (4 atoms): 13 s on 16 vCPUs (Intel Xeon).", "r²SCAN+rVV10 relaxation of a slab in our DFT code, 3 runs (36 to 148 atoms): 72 to 663 s each on 16 vCPUs (AMD EPYC).", "r²SCAN+rVV10 single point of a slab in our DFT code, 3 runs (36 to 148 atoms): 51 to 387 s each on 16 vCPUs (AMD EPYC, Intel Xeon)."]}